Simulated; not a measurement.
{"material": "Fm-3m HfO₂(110) on P-4m2 InGaSb₂(112) [zincblende (110)]", "family": "junctions of semiconductors and insulators", "design": {"substrate": "InGaSb2", "film": "HfO2 Fm-3m", "fit": 1}, "method": "One abrupt interface between two stoichiometric slabs in vacuum, at 0 K, with the film strained to the substrate. Indices are on the axes of each space group's standard setting. Each crystal was relaxed beforehand in r²SCAN+rVV10 in VASP. The learned potential PET-MAD ranked its faces and endings, and with D3 chose the arrangement, and but for magnetic metals and some other magnets set the film's thinning and inner displacements and each slab's far face, which DFT holds as they are. r²SCAN+rVV10 in our DFT code (PAW, 480 eV, dipole correction) relaxed up to 6 Å on each side of the interface, and the same atoms of each slab alone, for up to three pairs of endings. The values are those of the pair with the highest work of separation less the cost of its two cuts, which is the potential's less what the bare slabs gain in DFT. Band edges are those of the unstrained bulk crystals in HSE06, plus any spin–orbit shift from r²SCAN in VASP, lined up by the atoms' potentials in each slab's middle, and followed to the interface along any field there.", "check_against_measurements": {"summary": "The valence offsets were compared with published measurements on 103 pairs, whatever face was measured, and the conduction offsets on 40, many of them derived from measured gaps. They were 0.91 and 0.93 eV off (root mean square). Half of the valence offsets were within 0.38 eV, but 19 missed by over 1 eV, and the worst by 3.9 eV. Sorted afterwards, those with a face that is said to be made neutral by a partly filled plane, or with a warning of a field, did no better than predicting no change, and those with a gap of over 6 eV were about 1.2 eV off. The work and the dipole are unchecked. About a fifth of the library was added after this comparison: most of its magnets, ordered alloys and semimetals, every crystal of over 24 atoms, and those with Pr, Nd or a noble gas.", "properties": {"valence offset": {"bar": "missed, with a mean error in a change of 0.92 eV, against a bar of 0.35 and 1.76 for predicting no change", "least_change_taken_as_resolved": "0.95 eV"}, "conduction offset": {"bar": "missed, with a mean error in a change of 0.70 eV, against a bar of 0.35 and 1.42 for predicting no change", "least_change_taken_as_resolved": "0.95 eV"}}}, "known_limit": "Our DFT code often warns that a k-mesh, which is shifted off Γ, lacks the crystal's symmetry. For 107 bulk crystals with that warning, the HSE06 gaps were within 0.1 eV of VASP's. Its effect on the slabs is untested.", "warnings": ["InGaSb₂ is a small ordered cell, which stands for a crystal whose mixed atoms are usually disordered. Its gap and band edges may differ from a random one's by a few tenths of an eV.", "Nothing tests how far the two crystals would react in time, or whether this interface could be grown. Other faces, endings or oxygen contents can give very different values."], "caution": "Some of these results are doubtful; see the notes after them.", "substrate": {"formula": "InGaSb2", "space_group": "P-4m2", "lattice_lengths_A": [4.445, 4.445, 6.388], "face": "(112)", "cells_in_the_ending": 1, "outer_planes_before_relaxing": "InGaSb₂, InGaSb₂ at 2.3 Å", "on_the_relaxed_bare_face": "each element's outermost atom lies at a depth of 0.0 Å for Sb, 0.8 Å for In and 0.9 Å for Ga", "hse06_gap_eV": 0.11, "r2scan_rvv10_gap_without_spin_orbit_coupling_eV": 0.06, "spin_orbit_coupling_included": true, "bare_ionisation_energy_eV": 4.49, "bare_electron_affinity_eV": 4.38}, "film": {"formula": "HfO2", "space_group": "Fm-3m", "lattice_lengths_A": [5.038, 5.038, 5.038], "face": "(110)", "cells_in_the_ending": 1, "outer_planes_before_relaxing": "HfO₂, HfO₂ at 1.8 Å", "on_the_relaxed_bare_face": "each element's outermost atom lies at a depth of 0.0 Å for O and 0.3 Å for Hf", "note": "The lattice lengths are the unstrained crystal's, and the bare levels the strained film's.", "hse06_gap_eV": 5.43, "r2scan_rvv10_gap_without_spin_orbit_coupling_eV": 4.29, "spin_orbit_coupling_included": true, "bare_ionisation_energy_eV": 6.71, "bare_electron_affinity_eV": 1.28}, "fit": "3 cells of HfO₂(110) on 1 of InGaSb₂(112), with [1-1-2] along [1-10], in 56.3 Å² and 139 atoms; the film is strained by +2.7% and +1.9% in the plane and −1.9% along its normal", "values": {"valence_offset_eV": -3.42, "conduction_offset_eV": 1.9, "work_of_separation_J_per_m2": 0.99, "shortest_distance_across_A": 1.82, "interface_dipole_eV": -1.21, "alignment": "straddling (type I), with the lower conduction edge in InGaSb₂ and the higher valence edge in InGaSb₂"}, "standard_errors": {}, "definitions": {"valence_offset_eV": "The film's valence edge less the substrate's.", "conduction_offset_eV": "The film's conduction edge less the substrate's.", "work_of_separation_J_per_m2": "The energy to part the interface into two relaxed slabs, with the film still strained.", "shortest_distance_across_A": "The shortest distance between an atom of the substrate and one of the film.", "interface_dipole_eV": "How far joining raises the film's levels against the substrate's, from where a common vacuum level puts them."}, "search": ["the learned potential PET-MAD, with D3's dispersion, relaxed 32 placings, and has a work of separation of 1.03 J/m² for this one", "InGaSb₂ ends, before relaxing and in one cell of its face, in InGaSb₂, InGaSb₂ at 2.3 Å", "HfO₂ ends, before relaxing and in one cell of its face, in HfO₂, HfO₂ at 1.8 Å", "InGaSb₂'s indices are on its ordered cell's axes, and its (112) is the (110) face of its parent zincblende"], "other_endings": [], "bonding": "shortest distance across 1.82 Å (O–Ga, the film's atom first); contacts within 1.17 times their covalent radii and 0.7 Å of both atoms' shortest: O–Ga 1.8 per nm² at 1.82 Å, Hf–Sb 3.6 per nm² at 3.09–3.19 Å", "structure": {"cell_A": [[6.286, 0.0, 0.0], [0.0, 8.962, 0.0], [0.0, 0.0, 56.0]], "symbols": "Sb In Ga Sb Sb In Ga Sb Sb In Ga Sb Sb In Ga Sb Sb In Ga Sb Sb In Ga Sb Sb In Ga Sb Sb In Ga Sb Sb In Ga Sb Sb In Ga Sb Hf O O Hf O O Hf O O Hf O O Hf O O Hf O O Hf O O Hf O O Hf O O Hf O O Hf O O Hf O O Hf O O Hf O O Hf O O Hf O O Hf O O Hf O O Hf O O Hf O O Hf O O Hf O O Hf O O Hf O O Hf O O Hf O O Hf O O Hf O O Hf O O Hf O O Hf O O Hf O O Hf O O", "substrate_atoms": 40, "positions_from_the_learned_potential_A": [[1.5, 8.56, 7.44], [2.68, 1.99, 8.28], [2.7, 6.4, 8.34], [1.28, 4.32, 7.59], [4.77, 6.37, 9.96], [0.08, 8.69, 9.91], [0.04, 4.2, 9.96], [4.76, 2.04, 10.12], [1.57, 4.15, 12.17], [3.14, 6.47, 12.25], [3.14, 1.99, 12.25], [1.57, 8.79, 12.33], [4.71, 1.94, 14.41], [0.0, 4.26, 14.49], [0.0, 8.74, 14.49], [4.71, 6.58, 14.57], [1.57, 8.7, 16.65], [3.14, 2.06, 16.73], [3.14, 6.54, 16.73], [1.57, 4.38, 16.81], [4.71, 6.5, 18.89], [0.0, 8.82, 18.97], [0.0, 4.34, 18.97], [4.71, 2.17, 19.05], [1.57, 4.29, 21.13], [3.14, 6.61, 21.21], [3.14, 2.13, 21.21], [1.57, 8.93, 21.29], [4.65, 2.06, 23.44], [6.24, 4.36, 23.4], [6.27, 8.9, 23.44], [4.72, 6.72, 23.53], [1.64, 8.81, 25.53], [3.14, 2.21, 25.89], [3.14, 6.6, 25.71], [1.55, 4.5, 25.65], [4.45, 6.61, 27.99], [5.86, 8.9, 27.38], [6.19, 4.55, 27.72], [4.75, 2.37, 28.22], [5.19, 1.74, 48.23], [5.2, 8.45, 48.51], [1.15, 6.86, 48.56], [0.0, 7.68, 47.0], [1.97, 8.52, 46.77], [4.11, 6.98, 46.69], [3.54, 7.42, 44.73], [5.84, 7.98, 44.95], [1.7, 6.48, 44.77], [0.35, 7.43, 43.1], [0.34, 5.2, 43.1], [0.36, 0.7, 43.1], [3.5, 7.43, 41.35], [5.58, 8.18, 41.35], [1.41, 6.67, 41.35], [0.35, 7.43, 39.6], [0.34, 5.2, 39.6], [4.55, 6.67, 39.6], [3.5, 7.43, 37.86], [5.58, 8.18, 37.86], [1.41, 6.67, 37.86], [0.35, 7.43, 36.11], [0.34, 5.2, 36.11], [4.55, 6.67, 36.11], [3.56, 7.51, 34.43], [5.36, 8.38, 34.53], [1.08, 6.64, 34.26], [0.54, 7.25, 32.33], [0.37, 4.94, 32.32], [4.75, 6.68, 32.68], [3.66, 7.36, 31.06], [5.64, 8.11, 30.74], [1.7, 6.61, 30.81], [1.0, 4.73, 48.23], [1.01, 2.47, 48.51], [3.24, 0.89, 48.56], [2.1, 1.7, 47.0], [4.06, 2.55, 46.77], [6.21, 1.01, 46.69], [5.63, 1.45, 44.73], [1.65, 2.01, 44.95], [3.79, 0.5, 44.77], [2.45, 1.45, 43.1], [2.44, 8.18, 43.1], [2.46, 3.69, 43.1], [5.59, 1.45, 41.35], [1.39, 2.21, 41.35], [3.51, 0.7, 41.35], [2.45, 1.45, 39.6], [2.44, 8.18, 39.6], [0.36, 0.7, 39.6], [5.59, 1.45, 37.86], [1.39, 2.21, 37.86], [3.51, 0.7, 37.86], [2.45, 1.45, 36.11], [2.44, 8.18, 36.11], [0.36, 0.7, 36.11], [5.56, 1.46, 34.41], [1.19, 2.29, 34.32], [3.36, 0.91, 34.25], [2.33, 1.44, 32.47], [2.55, 8.0, 32.68], [0.46, 0.45, 32.61], [5.61, 1.19, 31.0], [1.08, 2.33, 30.94], [3.54, 0.58, 31.01], [3.1, 7.72, 48.23], [3.11, 5.46, 48.51], [5.34, 3.87, 48.56], [4.19, 4.69, 47.0], [6.16, 5.54, 46.77], [2.02, 4.0, 46.69], [1.44, 4.44, 44.73], [3.75, 5.0, 44.95], [5.89, 3.49, 44.77], [4.54, 4.44, 43.1], [4.53, 2.21, 43.1], [4.55, 6.67, 43.1], [1.4, 4.44, 41.35], [3.49, 5.2, 41.35], [5.6, 3.69, 41.35], [4.54, 4.44, 39.6], [4.53, 2.21, 39.6], [2.46, 3.69, 39.6], [1.4, 4.44, 37.86], [3.49, 5.2, 37.86], [5.6, 3.69, 37.86], [4.54, 4.44, 36.11], [4.53, 2.21, 36.11], [2.46, 3.69, 36.11], [1.34, 4.43, 34.38], [3.34, 5.33, 34.3], [5.5, 3.85, 34.4], [4.5, 4.49, 32.71], [4.9, 2.35, 32.46], [2.63, 3.53, 32.66], [1.74, 4.45, 30.85], [3.74, 5.1, 30.89], [1.12, 4.48, 29.05]], "relaxed_positions_A": [[1.5, 8.56, 7.44], [2.68, 1.99, 8.28], [2.7, 6.4, 8.34], [1.28, 4.32, 7.59], [4.77, 6.37, 9.96], [0.08, 8.69, 9.91], [0.04, 4.2, 9.96], [4.76, 2.04, 10.12], [1.57, 4.15, 12.17], [3.14, 6.47, 12.25], [3.14, 1.99, 12.25], [1.57, 8.79, 12.33], [4.71, 1.94, 14.41], [0.0, 4.26, 14.49], [0.0, 8.74, 14.49], [4.71, 6.58, 14.57], [1.57, 8.7, 16.65], [3.14, 2.06, 16.73], [3.14, 6.54, 16.73], [1.57, 4.38, 16.81], [4.71, 6.5, 18.89], [0.0, 8.82, 18.97], [0.0, 4.34, 18.97], [4.71, 2.17, 19.05], [1.57, 4.29, 21.13], [3.14, 6.61, 21.21], [3.14, 2.13, 21.21], [1.57, 8.93, 21.29], [4.64, 2.06, 23.46], [6.24, 4.35, 23.4], [6.27, 8.91, 23.42], [4.73, 6.72, 23.53], [1.6, 8.81, 25.56], [3.12, 2.19, 25.88], [3.15, 6.64, 25.69], [1.56, 4.52, 25.66], [4.41, 6.59, 28.02], [5.87, 8.86, 27.46], [6.18, 4.54, 27.71], [4.74, 2.37, 28.25], [5.2, 1.73, 48.21], [5.21, 8.43, 48.49], [1.16, 6.84, 48.55], [0.01, 7.66, 46.98], [1.98, 8.51, 46.75], [4.12, 6.97, 46.67], [3.55, 7.41, 44.71], [5.85, 7.97, 44.93], [1.71, 6.46, 44.75], [0.36, 7.41, 43.08], [0.35, 5.18, 43.08], [0.37, 0.68, 43.08], [3.51, 7.41, 41.33], [5.59, 8.17, 41.34], [1.42, 6.66, 41.33], [0.36, 7.41, 39.59], [0.35, 5.18, 39.59], [4.56, 6.66, 39.59], [3.51, 7.41, 37.84], [5.59, 8.17, 37.84], [1.42, 6.66, 37.84], [0.36, 7.41, 36.09], [0.35, 5.18, 36.09], [4.56, 6.66, 36.09], [3.56, 7.49, 34.39], [5.35, 8.38, 34.54], [1.08, 6.65, 34.26], [0.55, 7.25, 32.31], [0.38, 4.92, 32.32], [4.76, 6.67, 32.68], [3.68, 7.33, 31.03], [5.66, 8.1, 30.73], [1.72, 6.59, 30.82], [1.01, 4.71, 48.21], [1.02, 2.46, 48.49], [3.25, 0.87, 48.55], [2.11, 1.69, 46.98], [4.07, 2.53, 46.75], [6.22, 0.99, 46.67], [5.64, 1.43, 44.71], [1.66, 1.99, 44.93], [3.8, 0.49, 44.75], [2.46, 1.44, 43.08], [2.45, 8.17, 43.08], [2.47, 3.67, 43.08], [5.6, 1.44, 41.33], [1.4, 2.19, 41.34], [3.52, 0.68, 41.33], [2.46, 1.44, 39.59], [2.45, 8.17, 39.59], [0.37, 0.68, 39.59], [5.6, 1.44, 37.84], [1.4, 2.19, 37.84], [3.52, 0.68, 37.84], [2.46, 1.44, 36.09], [2.45, 8.17, 36.09], [0.37, 0.68, 36.09], [5.56, 1.45, 34.37], [1.18, 2.29, 34.32], [3.36, 0.91, 34.24], [2.32, 1.41, 32.45], [2.55, 8.01, 32.66], [0.45, 0.43, 32.62], [5.6, 1.18, 30.97], [1.1, 2.3, 30.95], [3.56, 0.56, 31.01], [3.11, 7.7, 48.21], [3.12, 5.44, 48.49], [5.35, 3.86, 48.55], [4.2, 4.67, 46.98], [6.17, 5.52, 46.75], [2.03, 3.98, 46.67], [1.45, 4.42, 44.71], [3.76, 4.98, 44.93], [5.9, 3.47, 44.75], [4.55, 4.43, 43.08], [4.54, 2.19, 43.08], [4.56, 6.66, 43.08], [1.41, 4.43, 41.33], [3.5, 5.18, 41.34], [5.61, 3.67, 41.33], [4.55, 4.43, 39.59], [4.54, 2.19, 39.59], [2.47, 3.67, 39.59], [1.41, 4.43, 37.84], [3.5, 5.18, 37.84], [5.61, 3.67, 37.84], [4.55, 4.43, 36.09], [4.54, 2.19, 36.09], [2.47, 3.67, 36.09], [1.35, 4.41, 34.33], [3.33, 5.32, 34.29], [5.5, 3.84, 34.39], [4.51, 4.48, 32.69], [4.92, 2.35, 32.45], [2.65, 3.51, 32.68], [1.76, 4.43, 30.82], [3.75, 5.09, 30.9], [1.09, 4.49, 29.07]], "largest_force_eV_per_A": 0.054}, "notes_on_the_results": {"warnings": ["r²SCAN inverts InGaSb₂'s bands, at least with spin–orbit coupling, so its shifts are those of its p and s levels at Γ, which were told apart once beforehand. Its edges are less sure for that.", "The joined cell has rearranged, moving an atom of O in HfO₂ by 2.6 Å, and another search could end elsewhere.", "The crystals have begun to react or mix, and the values include that. These atoms have lost at least half of their shortest bonds to their own crystal, and are bonded to the other: 1 O of HfO₂ (from Hf to Ga)."]}, "run_times": ["structure search with the learned potential PET-MAD and D3 (139 atoms): 689 s on 16 vCPUs (AMD EPYC).", "r²SCAN+rVV10 potentials and edges of a bulk crystal in our DFT code, 2 runs (3 to 4 atoms): 4 to 7 s each on 16 vCPUs (AMD EPYC, Intel Xeon).", "HSE06 band edges of a bulk crystal in our DFT code, 2 runs (3 to 4 atoms): 6 to 8 s each on 16 vCPUs (AMD EPYC, Intel Xeon).", "r²SCAN+rVV10 relaxation of a slab in our DFT code, 3 runs (40 to 139 atoms): 66 to 1,139 s each on 16 vCPUs (Intel Xeon).", "r²SCAN+rVV10 single point of a slab in our DFT code, 3 runs (40 to 139 atoms): 42 to 330 s each on 16 vCPUs (Intel Xeon)."]}